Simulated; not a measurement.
{"formula": "BaCuCmSe3", "space_group": "Cmcm", "property": "effective masses", "method": {"name": "r²SCAN+rVV10 without spin–orbit coupling or phonons, as the bare bands' conductivity masses, averaged over each edge's carriers at 300 K", "program": "The DFT code and BoltzTraP2 26.3.1", "known_error": "We have no test on magnets or on f bands, whose masses depend strongly on the functional."}, "notes": ["A carrier's mass is the harmonic mean over directions.", "The distance to the next band is the least at one k-point, among the states within 0.1 eV of the edge.", "The moments are held in their order, which a real crystal may have lost at 300 K. Another order, even of nearly the same energy, can halve or double a heavy mass.", "In reality an actinide's 5f bands are much changed by spin–orbit coupling and by correlation, which are left out, so the figures for any edge that is made of them are only a rough guide.", "The remaining notes are on the crystal's structure and ground state.", "Nearly all the compounds of Cm from which the hull is built are copies of like elements' compounds, so a missing competing phase is likelier than usual.", "The gap in r²SCAN+rVV10 is typically 20 to 30% too narrow, by our tests.", "With spin–orbit coupling a gap in r²SCAN+rVV10 is usually too narrow, so it needn't be nearer the real one than the gap without.", "r²SCAN+rVV10 can choose the wrong magnetic order, or give one to a crystal that really has none."], "caution": "The crystal's structure or ground state is in some doubt; see the notes after the results.", "structure": {"cell": {"a": 4.191, "b": 13.918, "c": 10.768}, "sites": [["Ba", "4c", 0, 0.2542, 0.25], ["Cu", "4c", 0, 0.533, 0.25], ["Cm", "4a", 0, 0, 0], ["Se", "4c", 0, 0.9317, 0.25], ["Se", "8f", 0, 0.3632, 0.5657]], "relaxed_in": "r²SCAN+rVV10", "starting_structure": "a guess, made by putting other elements into another crystal's structure, with its cell estimated from like compounds, by learned potentials and a fit to DFT's volumes"}, "values": {"electron_mass_mₑ": 0.61, "electron_masses_by_direction_mₑ": {"along a": 0.39, "along b": 0.81, "along c": 0.92}, "electron_density_of_states_mass_mₑ": 0.65, "effective_density_of_conduction_states_at_300_K_per_cm3": 1.3e+19, "distance_to_the_next_conduction_band_of_its_spin_eV": 0.44, "hole_mass_mₑ": 0.97, "hole_masses_by_direction_mₑ": {"along a": 0.58, "along c": 1.4, "along b": 1.5}, "hole_density_of_states_mass_mₑ": 1.1, "effective_density_of_valence_states_at_300_K_per_cm3": 2.7e+19, "distance_to_the_next_valence_band_of_its_spin_eV": 0.0}, "ground_state": {"method": "r²SCAN+rVV10", "program": "dft", "energy_above_hull_meV_per_atom": 0, "magnetic_order": "antiferromagnetic"}, "notes_on_the_results": {"notes": ["The magnetic cell is twice as large as the crystal's primitive cell. That folds the bands, so the next band can be the same one, brought from another wavevector.", "The remaining notes are on the crystal's structure and ground state.", "The ground state's band edges weren't searched for again with spin–orbit coupling, so its gap with that may be too wide."]}, "run_times": {"this_property": ["r²SCAN+rVV10 single point with band energies, 8 runs (24 atoms, 72 k-points, spin-polarised): from 3.3 min (bands at 32 k-points) to 21 min (bands at 160 k-points) on 16 vCPUs (Intel Xeon), summing to 56 min.", "BoltzTraP2, band interpolation and Boltzmann transport (24 atoms, 12 bands, 556 irreducible k-points): 13 s on 4 vCPUs (Intel Xeon).", "Together these used 15 vCPU-hours."]}}